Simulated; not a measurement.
{"formula": "Ce2OS2", "space_group": "Pnma", "property": "band gap", "method": {"name": "HSE06, without phonons or spin–orbit coupling", "program": "dft", "known_error": "We have no test on such magnets, and in our tests on 44 magnetic insulators of 3d metals HSE06 missed the measured gap by 0.7 eV on average."}, "notes": ["The remaining notes are on the crystal's structure and ground state.", "r²SCAN leaves the 4f electron of trivalent Ce at the Fermi level, which can make an insulator a metal. A partly filled 4f shell has several states in r²SCAN, and a calculation can end in one that is up to 0.1 eV per atom above the lowest.", "r²SCAN can choose the wrong magnetic order, or give one to a crystal that really has none."], "caution": "The crystal's structure or ground state is in some doubt; see the notes after the results.", "values": {"band_gap_eV": 2.43, "gap_type": "direct", "valence_top_at": "Γ", "conduction_bottom_at": "Γ", "least_direct_gap_eV": 2.43}, "structure": {"cell": {"a": 15.901, "b": 4.02, "c": 7.056}, "sites": [["Ce", "4c", 0.0402, 0.25, 0.2075], ["Ce", "4c", 0.1706, 0.25, 0.756], ["O", "4c", 0.033, 0.25, 0.8674], ["S", "4c", 0.3251, 0.25, 0.5423], ["S", "4c", 0.3955, 0.25, 0.0129]], "relaxed_in": "r²SCAN", "starting_structure": "a guess, made by putting other elements into another crystal's structure, and relaxing or resizing it with learned potentials"}, "ground_state": {"method": "r²SCAN", "program": "dft", "energy_above_hull_meV_per_atom": 0, "band_gap_eV": 0.29, "magnetic_order": "ferromagnetic", "kind_of_order_is_decided_in_this_method": false}, "notes_on_the_results": {"notes": ["Both edges belong to the majority spin.", "The remaining notes are on the crystal's structure and ground state.", "The magnetic order is undecided, since the lowest states are too close to rank with confidence.", "The gap depends on the order: in r²SCAN and on the same k-points, another state, with opposed spins and no net moment, has a gap that is 0.17 eV wider."]}, "run_times": {"this_property": ["HSE06 single point with band energies, with its SCF unconverged, 2 runs (20 atoms, 20 k-points, bands at 6 k-points, spin-polarised): 4.7 to 6.1 min each on 16 vCPUs (Intel Xeon).", "PBEsol+U single point, 2 runs (20 atoms, 8 k-points, spin-polarised): 63 to 97 s each on 4 vCPUs (Intel Xeon).", "PBEsol+U search for the lowest filling of the orbitals (20 atoms, 8 k-points, spin-polarised, light settings): 2.9 min on 4 vCPUs (Intel Xeon).", "HSE06 single point with band energies (20 atoms, 20 k-points, bands at 6 k-points, spin-polarised): 17 min on 16 vCPUs (Intel Xeon).", "Together these used 7.8 vCPU-hours."]}}